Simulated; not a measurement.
{"formula": "Y2TiPt9", "space_group": "P4/mmm", "property": "orbital make-up of the electronic states", "method": {"name": "r²SCAN, with Löwdin's projections of the states", "program": "our DFT code", "known_error": "In our tests on 61 crystals, our DFT code and VASP agreed within 0.05 eV on a centre and 1 point on a share nine times in ten, but another choice of orbitals often changes a share by 10 to 60% of itself, and typically moves a centre by 0.1 eV, or by 0.3 for an early metal's d and 0.7 for a metal's p."}, "notes": ["Our DFT code projects the states on free atoms' orbitals, made orthogonal by Löwdin's method, and our own script averages over energy, so counts and shares are approximate.", "A shell's centre is the mean energy of the middle 80% of its filled states, over all its element's atoms, and its marks are the means around their 10% and 90% points. Its count includes its share of the bonds, so a formally empty shell has one too.", "Energies are from the Fermi level, and states are counted down to −12 eV, or −17 for Y 4d and Ti 3d. A shell may have gaps between its marks, so its centre is a mean and needn't be a level. Weight in a distant band can pull a mark far out, and the centre too.", "Densities of states are of both spins, and are converged to about 5%, except beside narrow peaks and in dips. Those at the Fermi level are averaged over about 0.1 eV, so beside a steep edge they take in its tail.", "The rest of the states lies in shells that aren't named, such as most elements' outer s, or in no orbital, as between the atoms. Most metals' empty p shells aren't projected on, so their neighbours' counts and shares take in part of that weight.", "The d shell of Y is wide enough to take in part of the neighbours' states, so its weight in the filled states and at the Fermi level can be too high.", "These states are calculated without spin–orbit coupling, which would split Pt 5d."], "values": {"filled_shells": {"Y 4d": {"electrons_per_atom": 2.2, "centre_eV": -3.42, "lower_mark_eV": -5.8, "upper_mark_eV": -0.7}, "Ti 3d": {"electrons_per_atom": 2.7, "centre_eV": -2.98, "lower_mark_eV": -5.8, "upper_mark_eV": -0.6}, "Pt 5d": {"electrons_per_atom": 9.0, "centre_eV": -3.29, "lower_mark_eV": -5.5, "upper_mark_eV": -1.1}}, "states_at_the_fermi_level_per_eV_per_atom": 0.55, "mean_states_per_eV_per_atom_in_ranges_from_the_fermi_level": {"−1.5 to 0 eV": 0.8, "−0.3 to 0 eV": 0.72, "0 to 0.3 eV": 0.37, "0 to 1.5 eV": 0.48}, "shares_at_the_fermi_level_percent": {"Pt 5d": 81, "Ti 3d": 5, "Y 4d": 4, "the rest": 11}, "states_at_the_fermi_level_per_eV_per_atom_of_its_element": {"Y 4d": 0.14, "Ti 3d": 0.3, "Pt 5d": 0.6}}, "structure": {"cell": {"a": 4.04, "c": 12.109}, "sites": [["Y", "2g", 0, 0, 0.3298], ["Ti", "1a", 0, 0, 0], ["Pt", "1c", 0.5, 0.5, 0], ["Pt", "2e", 0, 0.5, 0.5], ["Pt", "2h", 0.5, 0.5, 0.3263], ["Pt", "4i", 0, 0.5, 0.1527]], "relaxed_in": "r²SCAN", "starting_structure": "a guess, made by putting other elements into a known structure and scaling its cell"}, "ground_state": {"method": "r²SCAN", "program": "our DFT code", "energy_above_hull_meV_per_atom": 1, "magnetic_order": "none"}, "notes_on_the_results": {"notes": ["Within 1.5 eV of the Fermi level the density of states, per eV and atom and averaged over about 0.1 eV, is highest (1.43) at +1.45 eV. Within 1.5 eV of the Fermi level it is lowest (0.044) at +0.70 eV."]}, "run_times": {"this_property": ["Our DFT code, r²SCAN single point with density of states (12 atoms, 243 k-points, 1,536-point k-mesh for the density of states): 49 s on 16 vCPUs (Intel Xeon)."]}}